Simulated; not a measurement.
{"material": "R-3m Bi₂Te₂S(0001) on I4₁/amd GdVO₄(100)", "family": "junctions of semiconductors and insulators", "design": {"substrate": "GdVO4", "film": "Bi2Te2S", "fit": 1}, "method": "One abrupt interface between two stoichiometric slabs in vacuum, at 0 K, with the film strained to the substrate. Indices are on the axes of each space group's standard setting. Each crystal was relaxed beforehand in r²SCAN+rVV10 in VASP. The learned potential PET-MAD ranked its faces and endings, and with D3 chose the arrangement, and but for magnetic metals and some other magnets set the film's thinning and inner displacements and each slab's far face, which DFT holds as they are. r²SCAN+rVV10 in our DFT code (PAW, 480 eV, dipole correction) relaxed up to 6 Å on each side of the interface, and the same atoms of each slab alone, for up to three pairs of endings. The values are those of the pair with the highest work of separation less the cost of its two cuts, which is the potential's less what the bare slabs gain in DFT. Band edges are those of the unstrained bulk crystals in HSE06, plus any spin–orbit shift, lined up by the atoms' potentials in each slab's middle, and followed to the interface along any field there. The spin–orbit shifts of Bi₂Te₂S are HSE06's own, on that build. They're how far the whole zone's edges move, against the mean potential, when the coupling is turned on. The spin–orbit shifts of GdVO₄ are from r²SCAN in VASP.", "check_against_measurements": {"summary": "The valence offsets were compared with published measurements on 103 pairs, whatever face was measured, and the conduction offsets on 40, many of them derived from measured gaps. They were 0.91 and 0.93 eV off (root mean square). Half of the valence offsets were within 0.38 eV, but 19 missed by over 1 eV, and the worst by 3.9 eV. Sorted afterwards, those with a face that is said to be made neutral by a partly filled plane, or with a warning of a field, did no better than predicting no change, and those with a gap of over 6 eV were about 1.2 eV off. The work and the dipole are unchecked. About a fifth of the library was added after this comparison: most of its magnets, ordered alloys and semimetals, every crystal of over 24 atoms, and those with Pr, Nd or a noble gas.", "properties": {"valence offset": {"bar": "missed, with a mean error in a change of 0.92 eV, against a bar of 0.35 and 1.76 for predicting no change", "least_change_taken_as_resolved": "0.95 eV"}, "conduction offset": {"bar": "missed, with a mean error in a change of 0.70 eV, against a bar of 0.35 and 1.42 for predicting no change", "least_change_taken_as_resolved": "0.95 eV"}}}, "known_limit": "Where our DFT code holds a lanthanide's 4f shell in the core, it uses pslibrary's PAW files with an added f projector. That projector was set by agreement with VASP, so a repeat in VASP isn't wholly independent. Our DFT code often warns that a k-mesh, which is shifted off Γ, lacks the crystal's symmetry. For 107 bulk crystals with that warning, the HSE06 gaps were within 0.1 eV of VASP's. Its effect on the slabs is untested.", "warnings": ["The 4f electrons of Gd are held in the core, as for a trivalent atom, by pslibrary's PAW files with an added f projector that was set by agreement with VASP.", "Nothing tests how far the two crystals would react in time, or whether this interface could be grown. Other faces, endings or oxygen contents can give very different values."], "caution": "Some of these results are doubtful; see the notes after them.", "substrate": {"formula": "GdVO4", "space_group": "I4_1/amd", "lattice_lengths_A": [7.159, 7.159, 6.317], "face": "(100)", "cells_in_the_ending": 1, "outer_planes_before_relaxing": "O₂, Gd₂V₂O₄ at 1.3 Å, O₂ at 2.6 Å", "on_the_relaxed_bare_face": "each element's outermost atom lies at a depth of 0.0 Å for O, 1.2 Å for V and 1.3 Å for Gd", "hse06_gap_eV": 4.46, "r2scan_rvv10_gap_without_spin_orbit_coupling_eV": 3.31, "spin_orbit_coupling_included": true, "bare_ionisation_energy_eV": 8.59, "bare_electron_affinity_eV": 4.13}, "film": {"formula": "Bi2Te2S", "space_group": "R-3m", "lattice_lengths_A": [4.259, 4.259, 30.581], "face": "(0001)", "cells_in_the_ending": 1, "outer_planes_before_relaxing": "Te, Bi at 1.8 Å", "on_the_relaxed_bare_face": "each element's outermost atom lies at a depth of 0.0 Å for Te, 1.8 Å for Bi and 3.6 Å for S", "note": "The lattice lengths are the unstrained crystal's, and the bare levels the strained film's.", "hse06_gap_eV": 0.14, "r2scan_rvv10_gap_without_spin_orbit_coupling_eV": 0.61, "spin_orbit_coupling_included": true, "bare_ionisation_energy_eV": 5.27, "bare_electron_affinity_eV": 5.13}, "fit": "6 cells of Bi₂Te₂S(0001) on 2 of GdVO₄(100), with [10-10] along [010], in 90.4 Å² and 234 atoms; the film is strained by −1.1% and −3.0% in the plane and +2.2% along its normal", "values": {"valence_offset_eV": 3.14, "conduction_offset_eV": -1.18, "work_of_separation_J_per_m2": 0.31, "shortest_distance_across_A": 3.12, "interface_dipole_eV": -0.18, "alignment": "straddling (type I), with the lower conduction edge in Bi₂Te₂S and the higher valence edge in Bi₂Te₂S"}, "standard_errors": {}, "definitions": {"valence_offset_eV": "The film's valence edge less the substrate's.", "conduction_offset_eV": "The film's conduction edge less the substrate's.", "work_of_separation_J_per_m2": "The energy to part the interface into two relaxed slabs, with the film still strained.", "shortest_distance_across_A": "The shortest distance between an atom of the substrate and one of the film.", "interface_dipole_eV": "How far joining raises the film's levels against the substrate's, from where a common vacuum level puts them."}, "search": ["the learned potential PET-MAD, with D3's dispersion, relaxed 32 placings, and has a work of separation of 0.33 J/m² for this one", "GdVO₄ ends, before relaxing and in one cell of its face, in O₂, Gd₂V₂O₄ at 1.3 Å, O₂ at 2.6 Å", "Bi₂Te₂S ends, before relaxing and in one cell of its face, in Te, Bi at 1.8 Å", "the potential has no spin, and was given Y in place of Gd"], "other_endings": [], "bonding": "shortest distance across 3.12 Å (Te–O, the film's atom first); contacts within 1.17 times their covalent radii and 0.7 Å of both atoms' shortest: none", "structure": {"cell_A": [[0.0, 7.159, 0.0], [-12.633, 0.0, 0.0], [0.0, 0.0, 64.0]], "symbols": "O O Gd Gd V V O O O O O O O O Gd Gd V V O O O O O O O O Gd Gd V V O O O O O O O O Gd Gd V V O O O O O O O O Gd Gd V V O O O O O O O O Gd Gd V V O O O O O O O O Gd Gd V V O O O O O O O O Gd Gd V V O O O O O O O O Gd Gd V V O O O O O O O O Gd Gd V V O O O O O O O O Gd Gd V V O O O O O O O O Gd Gd V V O O O O O O Te Bi S Bi Te Te Bi S Bi Te Te Bi S Bi Te Te Bi S Bi Te Te Bi S Bi Te Te Bi S Bi Te Te Bi S Bi Te Te Bi S Bi Te Te Bi S Bi Te Te Bi S Bi Te Te Bi S Bi Te Te Bi S Bi Te Te Bi S Bi Te Te Bi S Bi Te Te Bi S Bi Te Te Bi S Bi Te Te Bi S Bi Te Te Bi S Bi Te", "substrate_atoms": 144, "positions_from_the_learned_potential_A": [[-1.16, 3.58, 6.65], [-0.42, 0.0, 6.65], [-4.79, 7.16, 7.96], [-3.11, 3.58, 7.96], [-6.31, 3.58, 7.83], [-1.58, 7.16, 7.83], [-5.17, 2.27, 7.78], [-2.72, 1.3, 7.78], [-5.17, 4.88, 7.77], [-2.71, 5.85, 7.78], [-0.5, 7.15, 9.21], [-1.07, 3.58, 9.21], [-4.26, 7.15, 10.13], [-3.63, 3.58, 10.13], [-1.57, 3.58, 11.42], [-6.32, 7.16, 11.42], [-3.15, 7.16, 11.44], [-4.74, 3.58, 11.44], [-2.06, 5.84, 11.45], [-5.83, 4.89, 11.45], [-2.06, 1.31, 11.45], [-5.83, 2.26, 11.45], [-3.65, 3.58, 12.74], [-4.25, 7.16, 12.74], [-1.09, 3.58, 13.68], [-0.49, 0.0, 13.68], [-4.74, 0.0, 15.0], [-3.16, 3.58, 15.0], [-6.32, 3.58, 15.0], [-1.58, 0.0, 15.0], [-5.22, 2.26, 15.0], [-2.67, 1.32, 15.0], [-5.22, 4.9, 15.0], [-2.67, 5.84, 15.0], [-0.49, 0.0, 16.31], [-1.09, 3.58, 16.31], [-4.25, 0.0, 17.26], [-3.65, 3.58, 17.26], [-1.58, 3.58, 18.58], [-6.32, 0.0, 18.58], [-3.16, 0.0, 18.58], [-4.74, 3.58, 18.58], [-2.07, 5.84, 18.58], [-5.83, 4.9, 18.58], [-2.07, 1.32, 18.58], [-5.83, 2.26, 18.58], [-3.65, 3.58, 19.89], [-4.25, 7.16, 19.89], [-1.09, 3.58, 20.84], [-0.49, 0.0, 20.84], [-4.73, 0.0, 22.12], [-3.16, 3.58, 22.13], [-6.31, 3.59, 22.14], [-1.59, 0.0, 22.14], [-5.22, 2.27, 22.15], [-2.68, 1.31, 22.14], [-5.23, 4.9, 22.13], [-2.67, 5.85, 22.13], [-0.47, 7.15, 23.45], [-1.12, 3.57, 23.45], [-4.22, 7.11, 24.37], [-3.67, 3.65, 24.37], [-1.63, 3.59, 25.6], [-6.27, 0.01, 25.6], [-3.16, 0.02, 25.73], [-4.74, 3.59, 25.73], [-2.04, 5.86, 25.88], [-5.86, 4.9, 25.87], [-2.02, 1.32, 25.7], [-5.88, 2.29, 25.7], [-3.6, 3.5, 26.94], [-4.31, 0.11, 26.93], [-7.47, 3.58, 6.65], [-6.73, 0.0, 6.65], [-11.1, 7.16, 7.96], [-9.42, 3.58, 7.96], [-12.63, 3.58, 7.83], [-7.89, 7.16, 7.83], [-11.49, 2.27, 7.78], [-9.03, 1.3, 7.78], [-11.49, 4.88, 7.77], [-9.03, 5.85, 7.78], [-6.82, 7.15, 9.21], [-7.39, 3.58, 9.21], [-10.58, 7.15, 10.13], [-9.94, 3.58, 10.13], [-7.89, 3.58, 11.42], [-0.0, 7.16, 11.42], [-9.47, 7.16, 11.44], [-11.06, 3.58, 11.44], [-8.38, 5.84, 11.45], [-12.15, 4.89, 11.45], [-8.38, 1.31, 11.45], [-12.14, 2.26, 11.45], [-9.96, 3.58, 12.74], [-10.57, 7.16, 12.74], [-7.41, 3.58, 13.68], [-6.8, 0.0, 13.68], [-11.05, 0.0, 15.0], [-9.48, 3.58, 15.0], [0.0, 3.58, 15.0], [-7.9, 0.0, 15.0], [-11.54, 2.26, 15.0], [-8.99, 1.32, 15.0], [-11.54, 4.9, 15.0], [-8.99, 5.84, 15.0], [-6.8, 0.0, 16.31], [-7.41, 3.58, 16.31], [-10.57, 0.0, 17.26], [-9.96, 3.58, 17.26], [-7.9, 3.58, 18.58], [0.0, 0.0, 18.58], [-9.48, 0.0, 18.58], [-11.05, 3.58, 18.58], [-8.38, 5.84, 18.58], [-12.15, 4.9, 18.58], [-8.38, 1.32, 18.58], [-12.15, 2.26, 18.58], [-9.96, 3.58, 19.89], [-10.57, 7.16, 19.89], [-7.41, 3.58, 20.84], [-6.8, 0.0, 20.84], [-11.05, 0.0, 22.13], [-9.48, 3.58, 22.12], [-12.63, 3.58, 22.14], [-7.9, 0.01, 22.14], [-11.54, 2.27, 22.13], [-8.99, 1.32, 22.13], [-11.54, 4.89, 22.14], [-8.99, 5.85, 22.15], [-6.78, 0.02, 23.45], [-7.43, 3.6, 23.45], [-10.54, 0.06, 24.37], [-9.99, 3.53, 24.37], [-7.95, 3.59, 25.6], [-12.59, 0.01, 25.6], [-9.47, 0.01, 25.73], [-11.06, 3.6, 25.72], [-8.33, 5.87, 25.71], [-12.2, 4.9, 25.71], [-8.35, 1.33, 25.87], [-12.18, 2.28, 25.87], [-9.91, 3.68, 26.93], [-10.62, 7.08, 26.94], [-6.09, 6.7, 57.35], [-6.09, 4.3, 55.54], [-3.98, 5.47, 53.76], [-6.09, 6.65, 52.0], [-6.09, 4.25, 50.18], [-3.99, 5.48, 46.93], [-3.99, 3.07, 45.11], [-6.09, 4.27, 43.34], [-3.99, 5.46, 41.58], [-3.99, 3.05, 39.76], [-6.09, 4.28, 36.51], [-3.99, 5.46, 34.69], [-3.99, 3.07, 32.97], [-6.09, 4.24, 31.15], [-3.98, 5.41, 29.37], [-10.3, 6.7, 57.35], [-10.3, 4.3, 55.54], [-8.19, 5.47, 53.76], [-10.3, 6.65, 52.0], [-10.3, 4.25, 50.18], [-8.2, 5.48, 46.93], [-8.2, 3.07, 45.11], [-10.3, 4.27, 43.34], [-8.2, 5.46, 41.58], [-8.2, 3.05, 39.76], [-10.3, 4.28, 36.51], [-8.2, 5.46, 34.69], [-8.21, 3.05, 32.93], [-10.3, 4.22, 31.12], [-8.19, 5.41, 29.33], [-8.19, 3.12, 57.35], [-8.19, 0.72, 55.54], [-6.09, 1.89, 53.76], [-8.2, 3.07, 52.0], [-8.2, 0.67, 50.18], [-6.09, 1.9, 46.93], [-6.09, 6.65, 45.11], [-8.2, 0.69, 43.34], [-6.09, 1.88, 41.58], [-6.09, 6.63, 39.76], [-8.2, 0.71, 36.51], [-6.09, 1.88, 34.69], [-6.08, 6.63, 32.92], [-8.21, 0.66, 31.15], [-6.11, 1.82, 29.33], [-1.88, 6.7, 57.35], [-1.88, 4.3, 55.54], [-12.4, 5.47, 53.76], [-1.88, 6.65, 52.0], [-1.88, 4.25, 50.18], [-12.41, 5.48, 46.93], [-12.41, 3.07, 45.11], [-1.88, 4.27, 43.34], [-12.41, 5.46, 41.58], [-12.41, 3.05, 39.76], [-1.88, 4.28, 36.51], [-12.41, 5.46, 34.69], [-12.39, 3.05, 32.94], [-1.89, 4.24, 31.15], [-12.43, 5.41, 29.33], [-12.4, 3.12, 57.35], [-12.4, 0.72, 55.54], [-10.3, 1.89, 53.76], [-12.41, 3.07, 52.0], [-12.41, 0.67, 50.18], [-10.3, 1.9, 46.93], [-10.3, 6.65, 45.11], [-12.41, 0.69, 43.34], [-10.3, 1.88, 41.58], [-10.3, 6.63, 39.76], [-12.41, 0.71, 36.51], [-10.3, 1.88, 34.69], [-10.29, 6.65, 32.97], [-12.4, 0.66, 31.15], [-10.31, 1.83, 29.37], [-3.98, 3.12, 57.35], [-3.98, 0.72, 55.54], [-1.88, 1.89, 53.76], [-3.99, 3.07, 52.0], [-3.99, 0.67, 50.18], [-1.88, 1.9, 46.93], [-1.88, 6.65, 45.11], [-3.99, 0.69, 43.34], [-1.88, 1.88, 41.58], [-1.88, 6.63, 39.76], [-3.99, 0.71, 36.51], [-1.88, 1.88, 34.69], [-1.9, 6.63, 32.94], [-3.99, 0.64, 31.12], [-1.86, 1.83, 29.33]], "relaxed_positions_A": [[-1.16, 3.58, 6.65], [-0.42, 0.0, 6.65], [-4.79, 7.16, 7.96], [-3.11, 3.58, 7.96], [-6.31, 3.58, 7.83], [-1.58, 7.16, 7.83], [-5.17, 2.27, 7.78], [-2.72, 1.3, 7.78], [-5.17, 4.88, 7.77], [-2.71, 5.85, 7.78], [-0.5, 7.15, 9.21], [-1.07, 3.58, 9.21], [-4.26, 7.15, 10.13], [-3.63, 3.58, 10.13], [-1.57, 3.58, 11.42], [-6.32, 7.16, 11.42], [-3.15, 7.16, 11.44], [-4.74, 3.58, 11.44], [-2.06, 5.84, 11.45], [-5.83, 4.89, 11.45], [-2.06, 1.31, 11.45], [-5.83, 2.26, 11.45], [-3.65, 3.58, 12.74], [-4.25, 7.16, 12.74], [-1.09, 3.58, 13.68], [-0.49, 0.0, 13.68], [-4.74, 0.0, 15.0], [-3.16, 3.58, 15.0], [-6.32, 3.58, 15.0], [-1.58, 0.0, 15.0], [-5.22, 2.26, 15.0], [-2.67, 1.32, 15.0], [-5.22, 4.9, 15.0], [-2.67, 5.84, 15.0], [-0.49, 0.0, 16.31], [-1.09, 3.58, 16.31], [-4.25, 0.0, 17.26], [-3.65, 3.58, 17.26], [-1.58, 3.58, 18.58], [-6.32, 0.0, 18.58], [-3.16, 0.0, 18.58], [-4.74, 3.58, 18.58], [-2.07, 5.84, 18.58], [-5.83, 4.9, 18.58], [-2.07, 1.32, 18.58], [-5.83, 2.26, 18.58], [-3.65, 3.58, 19.89], [-4.25, 7.16, 19.89], [-1.09, 3.58, 20.84], [-0.49, 0.0, 20.84], [-4.73, 0.0, 22.17], [-3.17, 3.58, 22.17], [-6.32, 3.59, 22.15], [-1.57, -0.0, 22.15], [-5.23, 2.27, 22.16], [-2.66, 1.31, 22.16], [-5.24, 4.9, 22.14], [-2.66, 5.84, 22.14], [-0.48, 7.14, 23.47], [-1.1, 3.56, 23.47], [-4.24, 7.08, 24.41], [-3.66, 3.67, 24.41], [-1.61, 3.59, 25.69], [-6.29, 0.01, 25.69], [-3.16, 0.02, 25.76], [-4.73, 3.58, 25.76], [-2.04, 5.87, 25.93], [-5.86, 4.89, 25.93], [-2.03, 1.32, 25.7], [-5.87, 2.28, 25.7], [-3.6, 3.48, 26.98], [-4.3, 0.12, 26.97], [-7.47, 3.58, 6.65], [-6.73, 0.0, 6.65], [-11.1, 7.16, 7.96], [-9.42, 3.58, 7.96], [-12.63, 3.58, 7.83], [-7.89, 7.16, 7.83], [-11.49, 2.27, 7.78], [-9.03, 1.3, 7.78], [-11.49, 4.88, 7.77], [-9.03, 5.85, 7.78], [-6.82, 7.15, 9.21], [-7.39, 3.58, 9.21], [-10.58, 7.15, 10.13], [-9.94, 3.58, 10.13], [-7.89, 3.58, 11.42], [-0.0, 7.16, 11.42], [-9.47, 7.16, 11.44], [-11.06, 3.58, 11.44], [-8.38, 5.84, 11.45], [-12.15, 4.89, 11.45], [-8.38, 1.31, 11.45], [-12.14, 2.26, 11.45], [-9.96, 3.58, 12.74], [-10.57, 7.16, 12.74], [-7.41, 3.58, 13.68], [-6.8, 0.0, 13.68], [-11.05, 0.0, 15.0], [-9.48, 3.58, 15.0], [0.0, 3.58, 15.0], [-7.9, 0.0, 15.0], [-11.54, 2.26, 15.0], [-8.99, 1.32, 15.0], [-11.54, 4.9, 15.0], [-8.99, 5.84, 15.0], [-6.8, 0.0, 16.31], [-7.41, 3.58, 16.31], [-10.57, 0.0, 17.26], [-9.96, 3.58, 17.26], [-7.9, 3.58, 18.58], [0.0, 0.0, 18.58], [-9.48, 0.0, 18.58], [-11.05, 3.58, 18.58], [-8.38, 5.84, 18.58], [-12.15, 4.9, 18.58], [-8.38, 1.32, 18.58], [-12.15, 2.26, 18.58], [-9.96, 3.58, 19.89], [-10.57, 7.16, 19.89], [-7.41, 3.58, 20.84], [-6.8, 0.0, 20.84], [-11.05, 0.0, 22.17], [-9.48, 3.58, 22.17], [-12.64, 3.58, 22.15], [-7.89, 0.01, 22.15], [-11.55, 2.26, 22.14], [-8.98, 1.32, 22.13], [-11.55, 4.89, 22.16], [-8.98, 5.85, 22.16], [-6.79, 0.02, 23.47], [-7.42, 3.6, 23.47], [-10.56, 0.09, 24.41], [-9.98, 3.5, 24.41], [-7.92, 3.58, 25.69], [-12.61, 0.01, 25.69], [-9.48, 0.0, 25.76], [-11.05, 3.59, 25.76], [-8.35, 5.86, 25.7], [-12.18, 4.9, 25.7], [-8.35, 1.31, 25.93], [-12.18, 2.29, 25.93], [-9.92, 3.7, 26.97], [-10.61, 7.06, 26.98], [-6.08, 6.69, 57.42], [-6.08, 4.29, 55.6], [-3.98, 5.46, 53.82], [-6.09, 6.64, 52.06], [-6.09, 4.24, 50.24], [-3.98, 5.47, 46.99], [-3.98, 3.06, 45.17], [-6.09, 4.25, 43.41], [-3.98, 5.45, 41.64], [-3.98, 3.04, 39.82], [-6.09, 4.27, 36.57], [-3.98, 5.45, 34.75], [-3.98, 3.05, 33.0], [-6.08, 4.23, 31.22], [-3.98, 5.39, 29.43], [-10.29, 6.69, 57.42], [-10.29, 4.29, 55.6], [-8.19, 5.46, 53.82], [-10.3, 6.64, 52.06], [-10.3, 4.24, 50.24], [-8.19, 5.47, 46.99], [-8.19, 3.06, 45.17], [-10.3, 4.25, 43.41], [-8.19, 5.45, 41.64], [-8.19, 3.04, 39.82], [-10.3, 4.27, 36.57], [-8.19, 5.45, 34.75], [-8.22, 3.04, 32.96], [-10.3, 4.21, 31.18], [-8.17, 5.4, 29.38], [-8.19, 3.11, 57.42], [-8.19, 0.71, 55.6], [-6.08, 1.88, 53.82], [-8.19, 3.06, 52.06], [-8.19, 0.66, 50.24], [-6.09, 1.89, 46.99], [-6.09, 6.64, 45.17], [-8.19, 0.68, 43.41], [-6.09, 1.87, 41.64], [-6.09, 6.62, 39.82], [-8.19, 0.69, 36.57], [-6.09, 1.87, 34.75], [-6.06, 6.62, 32.96], [-8.2, 0.65, 31.22], [-6.11, 1.82, 29.38], [-1.87, 6.69, 57.42], [-1.87, 4.29, 55.6], [-12.4, 5.46, 53.82], [-1.88, 6.64, 52.06], [-1.88, 4.24, 50.24], [-12.41, 5.47, 46.99], [-12.41, 3.06, 45.17], [-1.88, 4.25, 43.41], [-12.41, 5.45, 41.64], [-12.41, 3.04, 39.82], [-1.88, 4.27, 36.57], [-12.41, 5.45, 34.75], [-12.38, 3.04, 32.97], [-1.89, 4.22, 31.21], [-12.44, 5.39, 29.38], [-12.4, 3.11, 57.42], [-12.4, 0.71, 55.6], [-10.29, 1.88, 53.82], [-12.41, 3.06, 52.06], [-12.41, 0.66, 50.24], [-10.3, 1.89, 46.99], [-10.3, 6.64, 45.17], [-12.41, 0.68, 43.41], [-10.3, 1.87, 41.64], [-10.3, 6.62, 39.82], [-12.41, 0.69, 36.57], [-10.3, 1.87, 34.75], [-10.3, 6.63, 33.01], [-12.4, 0.64, 31.22], [-10.31, 1.81, 29.43], [-3.98, 3.11, 57.42], [-3.98, 0.71, 55.6], [-1.87, 1.88, 53.82], [-3.98, 3.06, 52.06], [-3.98, 0.66, 50.24], [-1.88, 1.89, 46.99], [-1.88, 6.64, 45.17], [-3.98, 0.68, 43.41], [-1.88, 1.87, 41.64], [-1.88, 6.62, 39.82], [-3.98, 0.69, 36.57], [-1.88, 1.87, 34.75], [-1.91, 6.62, 32.97], [-3.99, 0.63, 31.18], [-1.85, 1.81, 29.38]], "largest_force_eV_per_A": 0.05}, "notes_on_the_results": {"warnings": ["Spin–orbit coupling may close or invert Bi₂Te₂S's gap, so its edges may be out by a few tenths of an eV.", "The comparison with measurements had no search of the whole zone, and took every spin–orbit shift from r²SCAN, so it doesn't test how the edges of Bi₂Te₂S are found here."]}, "run_times": ["structure search with the learned potential PET-MAD and D3 (234 atoms): 398 s on 16 vCPUs (AMD EPYC).", "r²SCAN+rVV10 potentials and edges of a bulk crystal in our DFT code (12 atoms): 6 s on 16 vCPUs (AMD EPYC).", "HSE06 band edges of a bulk crystal in our DFT code (12 atoms): 31 s on 16 vCPUs (AMD EPYC).", "r²SCAN+rVV10 potentials and edges of a bulk crystal in our DFT code (5 atoms): 14 s on 16 vCPUs (AMD EPYC).", "HSE06 band edges of a bulk crystal in our DFT code (5 atoms): 16 s on 16 vCPUs (AMD EPYC).", "r²SCAN+rVV10 relaxation of a slab in our DFT code, 4 runs (144 to 234 atoms): 655 to 18,969 s each on 16 vCPUs (Intel Xeon).", "r²SCAN+rVV10 single point of a slab in our DFT code (234 atoms): 3,329 s on 60 vCPUs (Intel Xeon).", "r²SCAN+rVV10 single point of a slab in our DFT code (144 atoms): 553 s on 16 vCPUs (Intel Xeon).", "r²SCAN+rVV10 relaxation of a slab in our DFT code (90 atoms): 56 s on 16 vCPUs (Intel Xeon).", "r²SCAN+rVV10 single point of a slab in our DFT code (90 atoms): 79 s on 16 vCPUs (Intel Xeon).", "HSE06 band edges of GdVO₄, at listed points and over the zone, in our DFT code (12 atoms): 28 s on 16 vCPUs (Intel Xeon).", "HSE06 band edges of Bi₂Te₂S, at listed points and over the zone, in our DFT code (5 atoms): 21 s on 16 vCPUs (Intel Xeon).", "HSE06 band edges of Bi₂Te₂S over the zone, without and with spin–orbit coupling, each started from r²SCAN, in our DFT code (5 atoms): 418 s on 16 vCPUs (Intel Xeon)."]}